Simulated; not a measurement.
{"material": "P6₃mc GaN(11-20) on C2/c BiO₂(100)", "family": "junctions of semiconductors and insulators", "design": {"substrate": "BiO2", "film": "GaN", "fit": 1}, "method": "One abrupt interface between two stoichiometric slabs in vacuum, at 0 K, with the film strained to the substrate. Indices are on the axes of each space group's standard setting. Each crystal was relaxed beforehand in r²SCAN+rVV10 in VASP. The learned potential PET-MAD ranked its faces and endings, and with D3 chose the arrangement, and but for magnetic metals and some other magnets set the film's thinning and inner displacements and each slab's far face, which DFT holds as they are. r²SCAN+rVV10 in our DFT code (PAW, 480 eV, dipole correction) relaxed up to 6 Å on each side of the interface, and the same atoms of each slab alone, for up to three pairs of endings. The values are those of the pair with the highest work of separation less the cost of its two cuts, which is the potential's less what the bare slabs gain in DFT. Band edges are those of the unstrained bulk crystals in HSE06, plus any spin–orbit shift from r²SCAN in VASP, lined up by the atoms' potentials in each slab's middle, and followed to the interface along any field there.", "check_against_measurements": {"summary": "The valence offsets were compared with published measurements on 103 pairs, whatever face was measured, and the conduction offsets on 40, many of them derived from measured gaps. They were 0.91 and 0.93 eV off (root mean square). Half of the valence offsets were within 0.38 eV, but 19 missed by over 1 eV, and the worst by 3.9 eV. Sorted afterwards, those with a face that is said to be made neutral by a partly filled plane, or with a warning of a field, did no better than predicting no change, and those with a gap of over 6 eV were about 1.2 eV off. The work and the dipole are unchecked. About a fifth of the library was added after this comparison: most of its magnets, ordered alloys and semimetals, every crystal of over 24 atoms, and those with Pr, Nd or a noble gas.", "properties": {"valence offset": {"bar": "missed, with a mean error in a change of 0.92 eV, against a bar of 0.35 and 1.76 for predicting no change", "least_change_taken_as_resolved": "0.95 eV"}, "conduction offset": {"bar": "missed, with a mean error in a change of 0.70 eV, against a bar of 0.35 and 1.42 for predicting no change", "least_change_taken_as_resolved": "0.95 eV"}}}, "known_limit": "Our DFT code often warns that a k-mesh, which is shifted off Γ, lacks the crystal's symmetry. For 107 bulk crystals with that warning, the HSE06 gaps were within 0.1 eV of VASP's. Its effect on the slabs is untested.", "warnings": ["Nothing tests how far the two crystals would react in time, or whether this interface could be grown. Other faces, endings or oxygen contents can give very different values."], "caution": "Some of these results are doubtful; see the notes after them.", "substrate": {"formula": "BiO2", "space_group": "C2/c", "lattice_lengths_A": [12.357, 5.165, 5.562], "face": "(100)", "cells_in_the_ending": 1, "outer_planes_before_relaxing": "Bi, O₂ at 1.1 Å, O₂ at 2.1 Å, Bi₂ at 2.9 Å (the cut goes through a plane of Bi₂, and leaves it partly filled, with Bi)", "on_the_relaxed_bare_face": "each element's outermost atom lies at a depth of 0.0 Å for Bi and 0.5 Å for O", "hse06_gap_eV": 2.31, "r2scan_rvv10_gap_without_spin_orbit_coupling_eV": 1.63, "spin_orbit_coupling_included": true, "bare_ionisation_energy_eV": 6.28, "bare_electron_affinity_eV": 3.97}, "film": {"formula": "GaN", "space_group": "P6_3mc", "lattice_lengths_A": [3.182, 3.182, 5.183], "face": "(11-20)", "cells_in_the_ending": 1, "outer_planes_before_relaxing": "Ga₂N₂, Ga₂N₂ at 1.6 Å", "on_the_relaxed_bare_face": "each element's outermost atom lies at a depth of 0.0 Å for N and 0.2 Å for Ga", "note": "The lattice lengths are the unstrained crystal's, and the bare levels the strained film's.", "hse06_gap_eV": 3.2, "r2scan_rvv10_gap_without_spin_orbit_coupling_eV": 2.32, "spin_orbit_coupling_included": true, "bare_ionisation_energy_eV": 6.63, "bare_electron_affinity_eV": 3.43}, "fit": "1 cell of GaN(11-20) on 1 of BiO₂(100), with [0001] along [010], in 28.7 Å² and 96 atoms; the film is strained by +0.9% and −0.3% in the plane and −0.1% along its normal", "values": {"valence_offset_eV": 1.29, "conduction_offset_eV": 2.18, "work_of_separation_J_per_m2": 1.02, "shortest_distance_across_A": 2.0, "interface_dipole_eV": 1.64, "alignment": "staggered (type II), with the lower conduction edge in BiO₂ and the higher valence edge in GaN"}, "standard_errors": {}, "definitions": {"valence_offset_eV": "The film's valence edge less the substrate's.", "conduction_offset_eV": "The film's conduction edge less the substrate's.", "work_of_separation_J_per_m2": "The energy to part the interface into two relaxed slabs, with the film still strained.", "shortest_distance_across_A": "The shortest distance between an atom of the substrate and one of the film.", "interface_dipole_eV": "How far joining raises the film's levels against the substrate's, from where a common vacuum level puts them."}, "search": ["the learned potential PET-MAD, with D3's dispersion, relaxed 32 placings, and has a work of separation of 1.15 J/m² for this one", "BiO₂ ends, before relaxing and in one cell of its face, in Bi, O₂ at 1.1 Å, O₂ at 2.1 Å, Bi₂ at 2.9 Å (the cut goes through a plane of Bi₂, and leaves it partly filled, with Bi)", "GaN ends, before relaxing and in one cell of its face, in Ga₂N₂, Ga₂N₂ at 1.6 Å"], "other_endings": [], "bonding": "shortest distance across 2.00 Å (Ga–O, the film's atom first); contacts within 1.17 times their covalent radii and 0.7 Å of both atoms' shortest: Ga–O 7.0 per nm² at 2.00–2.12 Å, N–Bi 3.5 per nm² at 2.23 Å", "structure": {"cell_A": [[5.165, 0.0, 0.0], [0.0, 5.562, 0.0], [0.0, 0.0, 56.0]], "symbols": "Bi O O O O Bi Bi O O O O Bi Bi O O O O Bi Bi O O O O Bi Bi O O O O Bi Bi O O O O Bi Bi O O O O Bi Bi O O O O Bi Ga Ga N N Ga Ga N N Ga Ga N N Ga Ga N N Ga Ga N N Ga Ga N N Ga Ga N N Ga Ga N N Ga Ga N N Ga Ga N N Ga Ga N N Ga Ga N N", "substrate_atoms": 48, "positions_from_the_learned_potential_A": [[3.7, 1.94, 7.37], [4.63, 3.8, 7.84], [0.4, 1.13, 7.9], [3.01, 0.51, 8.98], [2.36, 3.05, 8.86], [3.93, 4.29, 9.69], [1.23, 1.48, 9.74], [4.84, 2.61, 10.63], [0.38, 5.33, 10.58], [3.03, 4.74, 11.5], [2.12, 1.96, 11.56], [1.36, 3.85, 12.64], [3.8, 1.07, 12.64], [2.14, 0.16, 13.73], [3.02, 2.94, 13.73], [0.33, 2.33, 14.71], [4.83, 5.12, 14.71], [1.29, 0.66, 15.57], [3.87, 3.44, 15.57], [2.25, 4.54, 16.43], [2.92, 1.76, 16.43], [0.44, 1.15, 17.4], [4.73, 3.93, 17.4], [3.95, 0.25, 18.5], [1.22, 3.03, 18.5], [4.73, 2.13, 19.59], [0.44, 4.91, 19.59], [2.92, 4.3, 20.56], [2.25, 1.52, 20.56], [3.87, 2.62, 21.42], [1.29, 5.4, 21.42], [4.83, 0.94, 22.28], [0.33, 3.72, 22.28], [3.02, 3.11, 23.26], [2.14, 0.33, 23.26], [1.36, 2.21, 24.35], [3.8, 4.99, 24.35], [2.1, 4.11, 25.47], [3.12, 1.36, 25.41], [0.46, 0.79, 26.67], [4.77, 3.56, 26.6], [1.3, 4.56, 27.36], [3.9, 1.79, 27.28], [2.15, 2.78, 28.04], [2.98, 0.07, 28.01], [0.73, 4.88, 29.46], [4.58, 2.01, 29.31], [1.5, 1.42, 29.67], [4.18, 0.02, 48.41], [1.6, 1.49, 48.4], [0.82, 5.38, 48.63], [3.4, 1.69, 48.63], [4.06, 2.63, 47.09], [1.48, 4.44, 47.09], [0.84, 2.62, 47.05], [3.42, 4.46, 47.05], [4.06, 5.4, 45.44], [1.48, 1.67, 45.44], [0.85, 5.39, 45.47], [3.43, 1.69, 45.47], [4.06, 2.61, 43.88], [1.47, 4.46, 43.88], [0.84, 2.62, 43.88], [3.43, 4.46, 43.88], [4.06, 5.39, 42.29], [1.47, 1.68, 42.29], [0.84, 5.4, 42.29], [3.43, 1.68, 42.29], [4.06, 2.61, 40.7], [1.47, 4.46, 40.7], [0.84, 2.62, 40.7], [3.43, 4.46, 40.7], [4.06, 5.39, 39.11], [1.47, 1.68, 39.11], [0.84, 5.4, 39.11], [3.43, 1.68, 39.11], [4.06, 2.61, 37.52], [1.47, 4.46, 37.52], [0.84, 2.62, 37.52], [3.43, 4.46, 37.52], [4.06, 5.39, 35.92], [1.48, 1.67, 35.96], [0.85, 5.39, 35.94], [3.43, 1.67, 35.94], [4.05, 2.62, 34.32], [1.48, 4.46, 34.34], [0.84, 2.62, 34.42], [3.43, 4.46, 34.35], [4.04, 5.38, 32.69], [1.49, 1.66, 32.88], [0.83, 5.4, 32.75], [3.42, 1.67, 32.72], [4.11, 2.75, 31.17], [1.5, 4.37, 31.21], [0.79, 2.65, 31.45], [3.35, 4.44, 31.21]], "relaxed_positions_A": [[3.7, 1.94, 7.37], [4.63, 3.8, 7.84], [0.4, 1.13, 7.9], [3.01, 0.51, 8.98], [2.36, 3.05, 8.86], [3.93, 4.29, 9.69], [1.23, 1.48, 9.74], [4.84, 2.61, 10.63], [0.38, 5.33, 10.58], [3.03, 4.74, 11.5], [2.12, 1.96, 11.56], [1.36, 3.85, 12.64], [3.8, 1.07, 12.64], [2.14, 0.16, 13.73], [3.02, 2.94, 13.73], [0.33, 2.33, 14.71], [4.83, 5.12, 14.71], [1.29, 0.66, 15.57], [3.87, 3.44, 15.57], [2.25, 4.54, 16.43], [2.92, 1.76, 16.43], [0.44, 1.15, 17.4], [4.73, 3.93, 17.4], [3.95, 0.25, 18.5], [1.22, 3.03, 18.5], [4.73, 2.13, 19.59], [0.44, 4.91, 19.59], [2.92, 4.3, 20.56], [2.25, 1.52, 20.56], [3.87, 2.62, 21.42], [1.29, 5.4, 21.42], [4.83, 0.94, 22.28], [0.33, 3.72, 22.28], [3.02, 3.11, 23.26], [2.14, 0.33, 23.26], [1.36, 2.21, 24.35], [3.8, 4.99, 24.35], [2.1, 4.1, 25.44], [3.11, 1.36, 25.37], [0.43, 0.72, 26.55], [4.81, 3.5, 26.51], [1.3, 4.55, 27.34], [3.91, 1.77, 27.26], [2.14, 2.75, 27.97], [3.01, 0.03, 27.94], [0.73, 4.86, 29.41], [4.6, 2.01, 29.25], [1.5, 1.43, 29.65], [4.18, 0.02, 48.38], [1.59, 1.48, 48.38], [0.82, 5.38, 48.61], [3.4, 1.69, 48.61], [4.05, 2.63, 47.07], [1.47, 4.44, 47.07], [0.84, 2.61, 47.03], [3.42, 4.46, 47.03], [4.06, 5.4, 45.42], [1.48, 1.67, 45.42], [0.85, 5.39, 45.45], [3.43, 1.69, 45.45], [4.05, 2.61, 43.86], [1.47, 4.46, 43.85], [0.84, 2.62, 43.85], [3.42, 4.46, 43.86], [4.05, 5.39, 42.27], [1.47, 1.68, 42.27], [0.84, 5.4, 42.27], [3.42, 1.68, 42.27], [4.05, 2.61, 40.68], [1.47, 4.46, 40.68], [0.84, 2.62, 40.68], [3.42, 4.46, 40.68], [4.05, 5.39, 39.09], [1.47, 1.68, 39.09], [0.84, 5.4, 39.09], [3.42, 1.68, 39.09], [4.05, 2.61, 37.5], [1.47, 4.46, 37.5], [0.84, 2.62, 37.5], [3.42, 4.46, 37.5], [4.06, 5.39, 35.9], [1.48, 1.67, 35.94], [0.84, 5.39, 35.91], [3.43, 1.67, 35.91], [4.05, 2.61, 34.31], [1.48, 4.45, 34.32], [0.84, 2.62, 34.39], [3.43, 4.46, 34.32], [4.04, 5.38, 32.68], [1.49, 1.65, 32.87], [0.83, 5.4, 32.71], [3.42, 1.67, 32.69], [4.12, 2.75, 31.18], [1.51, 4.37, 31.19], [0.81, 2.63, 31.39], [3.37, 4.44, 31.17]], "largest_force_eV_per_A": 0.024}, "notes_on_the_results": {"warnings": ["BiO₂'s bare levels, and so the dipole, are those of its partly filled plane, and may be far from a real surface's. So may the line-up, where the crystals hardly bond."]}, "run_times": ["structure search with the learned potential PET-MAD and D3 (96 atoms): 152 s on 16 vCPUs (AMD EPYC).", "r²SCAN+rVV10 potentials and edges of a bulk crystal in our DFT code, 2 runs (4 to 12 atoms): 6 to 20 s each on 16 vCPUs (AMD EPYC, Intel Xeon).", "HSE06 band edges of a bulk crystal in our DFT code, 2 runs (4 to 12 atoms): 9 to 13 s each on 16 vCPUs (AMD EPYC, Intel Xeon).", "r²SCAN+rVV10 relaxation of a slab in our DFT code, 3 runs (48 to 96 atoms): 36 to 172 s each on 16 vCPUs (AMD EPYC).", "r²SCAN+rVV10 single point of a slab in our DFT code, 3 runs (48 to 96 atoms): 14 to 86 s each on 16 vCPUs (AMD EPYC, Intel Xeon)."]}